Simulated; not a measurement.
{"material": "Fd-3m C(100) on C2/c Y₂GeO₅(110)", "family": "junctions of semiconductors and insulators", "design": {"substrate": "Y2GeO5", "film": "C", "fit": 1}, "method": "One abrupt interface between two stoichiometric slabs in vacuum, at 0 K, with the film strained to the substrate. Indices are on the axes of each space group's standard setting. Each crystal was relaxed beforehand in r²SCAN+rVV10 in VASP. The learned potential PET-MAD ranked its faces and endings, and with D3 chose the arrangement, and but for magnetic metals and some other magnets set the film's thinning and inner displacements and each slab's far face, which DFT holds as they are. r²SCAN+rVV10 in our DFT code (PAW, 480 eV, dipole correction) relaxed up to 6 Å on each side of the interface, and the same atoms of each slab alone, for up to three pairs of endings. The values are those of the pair with the highest work of separation less the cost of its two cuts, which is the potential's less what the bare slabs gain in DFT. Band edges are those of the unstrained bulk crystals in HSE06, plus any spin–orbit shift from r²SCAN in VASP, lined up by the atoms' potentials in each slab's middle, and followed to the interface along any field there.", "check_against_measurements": {"summary": "The valence offsets were compared with published measurements on 103 pairs, whatever face was measured, and the conduction offsets on 40, many of them derived from measured gaps. They were 0.91 and 0.93 eV off (root mean square). Half of the valence offsets were within 0.38 eV, but 19 missed by over 1 eV, and the worst by 3.9 eV. Sorted afterwards, those with a face that is said to be made neutral by a partly filled plane, or with a warning of a field, did no better than predicting no change, and those with a gap of over 6 eV were about 1.2 eV off. The work and the dipole are unchecked. About a fifth of the library was added after this comparison: most of its magnets, ordered alloys and semimetals, every crystal of over 24 atoms, and those with Pr, Nd or a noble gas.", "properties": {"valence offset": {"bar": "missed, with a mean error in a change of 0.92 eV, against a bar of 0.35 and 1.76 for predicting no change", "least_change_taken_as_resolved": "0.95 eV"}, "conduction offset": {"bar": "missed, with a mean error in a change of 0.70 eV, against a bar of 0.35 and 1.42 for predicting no change", "least_change_taken_as_resolved": "0.95 eV"}}}, "known_limit": "Our DFT code often warns that a k-mesh, which is shifted off Γ, lacks the crystal's symmetry. For 107 bulk crystals with that warning, the HSE06 gaps were within 0.1 eV of VASP's. Its effect on the slabs is untested.", "warnings": ["Only those faces of Y₂GeO₅ that have small cells were tried, so it may have one of lower energy.", "Nothing tests how far the two crystals would react in time, or whether this interface could be grown. Other faces, endings or oxygen contents can give very different values."], "caution": "Some of these results are doubtful; see the notes after them.", "substrate": {"formula": "Y2GeO5", "space_group": "C2/c", "lattice_lengths_A": [14.874, 6.804, 10.409], "face": "(110)", "cells_in_the_ending": 1, "outer_planes_before_relaxing": "GeO₂, O₂ at 0.3 Å, Y₂O at 0.8 Å, YGeO at 1.2 Å", "on_the_relaxed_bare_face": "each element's outermost atom lies at a depth of 0.0 Å for O, 0.8 Å for Ge and 1.1 Å for Y", "hse06_gap_eV": 5.86, "r2scan_rvv10_gap_without_spin_orbit_coupling_eV": 4.73, "spin_orbit_coupling_included": true, "bare_ionisation_energy_eV": 8.14, "bare_electron_affinity_eV": 2.28}, "film": {"formula": "C", "space_group": "Fd-3m", "lattice_lengths_A": [3.559, 3.559, 3.559], "face": "(100)", "cells_in_the_ending": 1, "outer_planes_before_relaxing": "C, C at 0.9 Å, C at 1.8 Å, C at 2.7 Å", "note": "The lattice lengths are the unstrained crystal's, and the bare levels the strained film's.", "hse06_gap_eV": 5.3, "r2scan_rvv10_gap_without_spin_orbit_coupling_eV": 4.34, "spin_orbit_coupling_included": false, "bare_ionisation_energy_eV": 6.37, "bare_electron_affinity_eV": 1.07}, "fit": "12 cells of C(100) on 1 of Y₂GeO₅(110), with [02-1] along [1-10], in 74.6 Å² and 344 atoms; the film is strained by +2.8% and −4.5% in the plane and +0.4% along its normal", "values": {"valence_offset_eV": 3.34, "conduction_offset_eV": 2.78, "work_of_separation_J_per_m2": 1.83, "shortest_distance_across_A": 1.39, "interface_dipole_eV": 1.57, "alignment": "staggered (type II), with the lower conduction edge in Y₂GeO₅ and the higher valence edge in C"}, "standard_errors": {}, "definitions": {"valence_offset_eV": "The film's valence edge less the substrate's.", "conduction_offset_eV": "The film's conduction edge less the substrate's.", "work_of_separation_J_per_m2": "The energy to part the interface into two relaxed slabs, with the film still strained.", "shortest_distance_across_A": "The shortest distance between an atom of the substrate and one of the film.", "interface_dipole_eV": "How far joining raises the film's levels against the substrate's, from where a common vacuum level puts them."}, "search": ["the learned potential PET-MAD, with D3's dispersion, relaxed 32 placings, and has a work of separation of 1.66 J/m² for this one", "Y₂GeO₅ ends, before relaxing and in one cell of its face, in GeO₂, O₂ at 0.3 Å, Y₂O at 0.8 Å, YGeO at 1.2 Å", "C ends, before relaxing and in one cell of its face, in C, C at 0.9 Å, C at 1.8 Å, C at 2.7 Å", "the far face of C, away from the interface, is capped with hydrogen, which the count of atoms includes"], "other_endings": [], "bonding": "shortest distance across 1.39 Å (C–O, the film's atom first); contacts within 1.17 times their covalent radii and 0.7 Å of both atoms' shortest: C–O 5.4 per nm² at 1.39–1.46 Å, C–Ge 1.3 per nm² at 1.90 Å, C–Y 6.7 per nm² at 2.38–3.05 Å", "structure": {"cell_A": [[8.178, 0.0, 0.0], [-3.173, 9.127, 0.0], [0.0, 0.0, 51.84]], "symbols": "O O Ge O O O Y Y O Ge Y O O O O Y Y O O O O Y Ge O Y Y O O O Ge O O O O Ge O O O Y Y O Ge Y O O O O Y Y O O O O Y Ge O Y Y O O O Ge O O O O Ge O O O Y Y O Ge Y O O O O Y Y O O O O Y Ge O Y Y O O O Ge O O O O Ge O O O Y Y O Ge Y O O O O Y Y O O O O Y Ge O Y Y O O O Ge O O C C C C C C C C C C C C C C C C H H C C C C C C C C C C C C C C C C H H C C C C C C C C C C C C C C C C H H C C C C C C C C C C C C C C C C H H C C C C C C C C C C C C C C C C H H C C C C C C C C C C C C C C C C H H C C C C C C C C C C C C C C C C H H C C C C C C C C C C C C C C C C H H C C C C C C C C C C C C C C C C H H C C C C C C C C C C C C C C C C H H C C C C C C C C C C C C C C C C H H C C C C C C C C C C C C C C C C H H", "substrate_atoms": 128, "positions_from_the_learned_potential_A": [[3.4, 1.54, 6.55], [-2.16, 6.29, 6.99], [2.55, 2.79, 7.32], [0.48, 0.13, 7.03], [0.92, 3.34, 7.05], [1.38, 6.9, 7.32], [-0.28, 5.47, 7.67], [-0.59, 1.82, 7.73], [3.45, 4.18, 7.84], [-2.47, 7.75, 7.85], [0.87, 8.95, 7.93], [5.71, 1.16, 8.56], [-0.92, 7.83, 8.8], [6.84, 3.77, 8.72], [4.36, 7.62, 8.99], [2.71, 6.12, 8.88], [4.86, 3.18, 9.3], [2.85, 1.83, 9.12], [0.71, 5.41, 9.7], [0.12, 1.54, 9.81], [1.71, 8.03, 9.94], [3.49, 9.11, 10.49], [1.75, 1.53, 10.48], [3.9, 4.86, 10.51], [-0.12, 7.27, 10.83], [-0.29, 3.88, 10.9], [5.94, 2.56, 11.15], [-1.66, 5.66, 11.34], [2.01, 0.08, 11.38], [4.82, 5.77, 11.67], [1.59, 2.81, 11.65], [4.24, 7.4, 11.81], [6.32, 0.42, 12.72], [0.65, 4.98, 12.74], [5.55, 2.0, 12.77], [0.38, 7.77, 13.02], [3.86, 2.05, 13.12], [4.41, 5.23, 13.33], [2.49, 3.87, 13.56], [2.32, 0.45, 13.62], [6.47, 2.98, 13.88], [0.42, 6.27, 13.91], [3.68, 7.65, 13.98], [-2.69, 8.78, 14.53], [1.99, 6.17, 14.71], [1.49, 2.3, 14.74], [-0.94, 6.13, 14.98], [5.56, 4.61, 15.19], [-0.52, 1.6, 15.26], [5.98, 0.08, 15.47], [3.54, 3.91, 15.71], [3.05, 0.04, 15.73], [4.55, 6.56, 15.92], [-1.82, 7.68, 16.47], [1.45, 9.07, 16.54], [6.75, 3.22, 16.56], [2.72, 5.76, 16.83], [2.55, 2.34, 16.88], [0.63, 0.98, 17.12], [1.18, 4.16, 17.33], [1.48, 7.56, 17.43], [-0.52, 4.21, 17.68], [4.39, 1.23, 17.71], [-1.28, 5.79, 17.73], [-2.21, 8.0, 18.71], [3.48, 3.43, 18.73], [0.2, 0.44, 18.76], [3.21, 6.22, 19.01], [6.69, 0.5, 19.11], [-0.94, 3.68, 19.32], [5.32, 2.32, 19.55], [1.97, 8.02, 19.61], [1.12, 1.43, 19.87], [3.24, 4.71, 19.9], [-1.67, 6.1, 19.97], [0.14, 7.22, 20.52], [4.82, 4.62, 20.7], [4.32, 0.75, 20.73], [1.89, 4.58, 20.97], [0.21, 3.05, 21.18], [2.31, 0.05, 21.25], [-2.54, 7.65, 21.46], [6.37, 2.35, 21.7], [2.7, 7.62, 21.72], [-0.79, 5.01, 21.91], [1.01, 6.13, 22.46], [4.28, 7.52, 22.53], [1.4, 1.67, 22.55], [5.55, 4.21, 22.82], [5.38, 0.79, 22.87], [0.28, 8.56, 23.11], [4.01, 2.61, 23.32], [4.31, 6.01, 23.42], [2.31, 2.66, 23.67], [4.04, 8.8, 23.7], [1.55, 4.23, 23.72], [0.6, 6.4, 24.68], [6.53, 1.99, 24.98], [-0.09, 7.99, 24.75], [6.07, 4.69, 24.94], [-1.78, 8.01, 25.11], [1.8, 2.13, 25.28], [0.0, 0.64, 25.59], [4.8, 6.42, 25.56], [0.91, 8.92, 25.84], [6.18, 3.33, 26.04], [1.26, 4.66, 25.97], [2.97, 5.8, 26.66], [-0.62, 3.85, 27.08], [4.1, 8.19, 26.76], [4.72, 3.2, 26.94], [3.2, 1.57, 26.93], [2.04, 7.79, 27.52], [0.42, 6.21, 27.66], [1.3, 0.68, 27.64], [5.65, 5.87, 27.61], [2.16, 3.43, 27.76], [3.78, 4.68, 28.47], [-0.97, 5.38, 28.32], [4.35, 0.51, 28.46], [0.58, 2.41, 28.87], [-2.79, 8.09, 28.67], [3.32, 7.7, 29.54], [6.93, 1.41, 28.19], [-0.75, 4.07, 29.62], [5.62, 1.39, 29.3], [-1.5, 6.49, 29.73], [4.9, 3.05, 29.64], [-1.21, 5.25, 44.23], [5.78, 4.75, 43.4], [5.38, 5.89, 42.5], [-1.57, 6.27, 41.61], [-1.17, 5.13, 40.72], [5.78, 4.75, 39.83], [5.38, 5.89, 38.94], [-1.57, 6.27, 38.05], [-1.17, 5.13, 37.15], [5.78, 4.75, 36.26], [5.38, 5.89, 35.37], [-1.57, 6.27, 34.48], [-1.15, 5.13, 33.6], [5.8, 4.75, 32.75], [5.4, 5.83, 31.76], [-1.41, 5.95, 31.01], [-1.16, 4.97, 45.29], [-1.48, 6.25, 44.41], [1.25, 6.01, 44.23], [0.06, 5.51, 43.4], [-0.34, 6.65, 42.5], [0.89, 7.03, 41.61], [1.29, 5.89, 40.72], [0.06, 5.51, 39.83], [-0.34, 6.65, 38.94], [0.89, 7.03, 38.05], [1.29, 5.89, 37.15], [0.06, 5.51, 36.26], [-0.34, 6.65, 35.37], [0.9, 7.02, 34.48], [1.32, 5.89, 33.56], [0.14, 5.54, 32.7], [-0.34, 6.67, 31.83], [0.7, 7.52, 31.12], [1.3, 5.73, 45.29], [0.98, 7.01, 44.41], [3.71, 6.77, 44.23], [2.53, 6.27, 43.4], [2.13, 7.41, 42.5], [3.36, 7.79, 41.61], [3.75, 6.65, 40.72], [2.52, 6.27, 39.83], [2.12, 7.41, 38.94], [3.36, 7.79, 38.05], [3.75, 6.65, 37.15], [2.52, 6.27, 36.26], [2.12, 7.41, 35.37], [3.36, 7.78, 34.48], [3.75, 6.65, 33.53], [2.53, 6.28, 32.58], [2.09, 7.48, 31.76], [3.18, 8.18, 30.9], [3.77, 6.49, 45.29], [3.44, 7.77, 44.41], [-2.0, 7.53, 44.23], [4.99, 7.03, 43.4], [4.59, 8.17, 42.5], [-2.36, 8.55, 41.61], [-1.96, 7.41, 40.72], [4.98, 7.03, 39.83], [4.59, 8.17, 38.94], [-2.36, 8.55, 38.05], [-1.96, 7.41, 37.15], [4.98, 7.03, 36.26], [4.59, 8.17, 35.37], [-2.36, 8.55, 34.48], [-2.0, 7.4, 33.58], [4.96, 7.02, 32.6], [4.54, 8.24, 31.76], [-2.53, 8.97, 30.97], [-1.95, 7.25, 45.29], [-2.28, 8.53, 44.41], [0.46, 8.29, 44.23], [-0.73, 7.79, 43.4], [-1.13, 8.93, 42.5], [3.27, 0.18, 41.61], [0.5, 8.17, 40.72], [-0.73, 7.79, 39.83], [-1.13, 8.93, 38.94], [3.27, 0.18, 38.05], [0.5, 8.17, 37.15], [-0.73, 7.79, 36.26], [-1.13, 8.93, 35.37], [3.28, 0.18, 34.47], [0.49, 8.16, 33.61], [-0.83, 7.77, 32.72], [-1.15, 8.93, 31.77], [0.27, 8.82, 31.13], [0.51, 8.01, 45.29], [3.36, 0.16, 44.41], [2.92, 9.05, 44.23], [1.73, 8.55, 43.4], [4.51, 0.56, 42.5], [5.74, 0.94, 41.61], [2.96, 8.93, 40.72], [1.73, 8.55, 39.83], [4.5, 0.56, 38.94], [5.74, 0.95, 38.05], [2.96, 8.93, 37.15], [1.73, 8.55, 36.26], [4.5, 0.56, 35.37], [5.73, 0.96, 34.49], [2.96, 8.93, 33.64], [1.75, 8.56, 32.78], [4.54, 0.51, 31.79], [5.88, 0.59, 30.99], [2.97, 8.77, 45.29], [5.82, 0.93, 44.41], [0.38, 0.69, 44.23], [7.37, 0.18, 43.4], [6.97, 1.32, 42.5], [0.02, 1.71, 41.61], [0.42, 0.56, 40.72], [7.36, 0.18, 39.83], [6.97, 1.33, 38.94], [0.02, 1.71, 38.05], [0.42, 0.56, 37.15], [7.36, 0.18, 36.26], [6.97, 1.33, 35.37], [0.02, 1.71, 34.47], [0.42, 0.56, 33.59], [7.35, 0.17, 32.78], [7.01, 1.26, 31.81], [0.15, 1.32, 31.01], [0.43, 0.41, 45.29], [0.1, 1.69, 44.41], [2.84, 1.45, 44.23], [1.65, 0.94, 43.4], [1.25, 2.08, 42.5], [2.48, 2.47, 41.61], [2.88, 1.32, 40.72], [1.65, 0.95, 39.83], [1.25, 2.09, 38.94], [2.48, 2.47, 38.05], [2.88, 1.33, 37.15], [1.65, 0.95, 36.26], [1.25, 2.09, 35.37], [2.48, 2.46, 34.47], [2.9, 1.33, 33.57], [1.73, 0.97, 32.69], [1.23, 2.08, 31.81], [2.29, 2.92, 31.09], [2.89, 1.17, 45.29], [2.56, 2.45, 44.41], [5.3, 2.21, 44.23], [4.11, 1.7, 43.4], [3.71, 2.84, 42.5], [4.94, 3.23, 41.61], [5.34, 2.09, 40.72], [4.11, 1.71, 39.83], [3.71, 2.85, 38.94], [4.94, 3.23, 38.05], [5.34, 2.09, 37.15], [4.11, 1.71, 36.26], [3.71, 2.85, 35.37], [4.95, 3.22, 34.47], [5.34, 2.09, 33.54], [4.11, 1.71, 32.62], [3.67, 2.91, 31.79], [4.8, 3.61, 30.98], [5.35, 1.93, 45.29], [5.03, 3.21, 44.41], [-0.42, 2.97, 44.23], [6.57, 2.47, 43.4], [6.17, 3.61, 42.5], [-0.77, 3.99, 41.61], [-0.38, 2.85, 40.72], [6.57, 2.47, 39.83], [6.17, 3.61, 38.94], [-0.77, 3.99, 38.05], [-0.38, 2.85, 37.15], [6.57, 2.47, 36.26], [6.17, 3.61, 35.37], [-0.78, 3.98, 34.48], [-0.41, 2.84, 33.58], [6.56, 2.47, 32.62], [6.15, 3.67, 31.77], [-0.91, 4.42, 30.97], [-0.36, 2.69, 45.29], [-0.69, 3.97, 44.41], [2.04, 3.73, 44.23], [0.86, 3.23, 43.4], [0.46, 4.37, 42.5], [1.69, 4.75, 41.61], [2.08, 3.61, 40.72], [0.85, 3.23, 39.83], [0.46, 4.37, 38.94], [1.69, 4.75, 38.05], [2.08, 3.61, 37.15], [0.85, 3.23, 36.26], [0.46, 4.37, 35.37], [1.69, 4.75, 34.47], [2.07, 3.6, 33.6], [0.76, 3.2, 32.71], [0.46, 4.38, 31.78], [1.85, 4.27, 31.08], [2.1, 3.45, 45.29], [1.77, 4.73, 44.41], [4.51, 4.49, 44.23], [3.32, 3.99, 43.4], [2.92, 5.13, 42.5], [4.15, 5.51, 41.61], [4.55, 4.37, 40.72], [3.32, 3.99, 39.83], [2.92, 5.13, 38.94], [4.15, 5.51, 38.05], [4.55, 4.37, 37.15], [3.32, 3.99, 36.26], [2.92, 5.13, 35.37], [4.15, 5.52, 34.47], [4.55, 4.37, 33.62], [3.33, 4.0, 32.78], [2.98, 5.07, 31.75], [4.31, 5.12, 30.92], [4.56, 4.21, 45.29], [4.23, 5.49, 44.41]], "relaxed_positions_A": [[3.4, 1.54, 6.55], [-2.16, 6.29, 6.99], [2.55, 2.79, 7.32], [0.48, 0.13, 7.03], [0.92, 3.34, 7.05], [1.38, 6.9, 7.32], [-0.28, 5.47, 7.67], [-0.59, 1.82, 7.73], [3.45, 4.18, 7.84], [-2.47, 7.75, 7.85], [0.87, 8.95, 7.93], [5.71, 1.16, 8.56], [-0.92, 7.83, 8.8], [6.84, 3.77, 8.72], [4.36, 7.62, 8.99], [2.71, 6.12, 8.88], [4.86, 3.18, 9.3], [2.85, 1.83, 9.12], [0.71, 5.41, 9.7], [0.12, 1.54, 9.81], [1.71, 8.03, 9.94], [3.49, 9.11, 10.49], [1.75, 1.53, 10.48], [3.9, 4.86, 10.51], [-0.12, 7.27, 10.83], [-0.29, 3.88, 10.9], [5.94, 2.56, 11.15], [-1.66, 5.66, 11.34], [2.01, 0.08, 11.38], [4.82, 5.77, 11.67], [1.59, 2.81, 11.65], [4.24, 7.4, 11.81], [6.32, 0.42, 12.72], [0.65, 4.98, 12.74], [5.55, 2.0, 12.77], [0.38, 7.77, 13.02], [3.86, 2.05, 13.12], [4.41, 5.23, 13.33], [2.49, 3.87, 13.56], [2.32, 0.45, 13.62], [6.47, 2.98, 13.88], [0.42, 6.27, 13.91], [3.68, 7.65, 13.98], [-2.69, 8.78, 14.53], [1.99, 6.17, 14.71], [1.49, 2.3, 14.74], [-0.94, 6.13, 14.98], [5.56, 4.61, 15.19], [-0.52, 1.6, 15.26], [5.98, 0.08, 15.47], [3.54, 3.91, 15.71], [3.05, 0.04, 15.73], [4.55, 6.56, 15.92], [-1.82, 7.68, 16.47], [1.45, 9.07, 16.54], [6.75, 3.22, 16.56], [2.72, 5.76, 16.83], [2.55, 2.34, 16.88], [0.63, 0.98, 17.12], [1.18, 4.16, 17.33], [1.48, 7.56, 17.43], [-0.52, 4.21, 17.68], [4.39, 1.23, 17.71], [-1.28, 5.79, 17.73], [-2.21, 8.0, 18.71], [3.48, 3.43, 18.73], [0.2, 0.44, 18.76], [3.21, 6.22, 19.01], [6.69, 0.5, 19.11], [-0.94, 3.68, 19.32], [5.32, 2.32, 19.55], [1.97, 8.02, 19.61], [1.12, 1.43, 19.87], [3.24, 4.71, 19.9], [-1.67, 6.1, 19.97], [0.14, 7.22, 20.52], [4.82, 4.62, 20.7], [4.32, 0.75, 20.73], [1.89, 4.58, 20.97], [0.21, 3.05, 21.18], [2.31, 0.05, 21.25], [-2.54, 7.65, 21.46], [6.37, 2.35, 21.7], [2.7, 7.62, 21.72], [-0.79, 5.01, 21.91], [1.01, 6.13, 22.46], [4.28, 7.52, 22.53], [1.4, 1.67, 22.55], [5.55, 4.21, 22.82], [5.38, 0.79, 22.87], [0.28, 8.56, 23.11], [4.01, 2.61, 23.32], [4.31, 6.01, 23.42], [2.31, 2.66, 23.67], [4.04, 8.8, 23.7], [1.55, 4.23, 23.72], [0.6, 6.39, 24.66], [6.54, 2.0, 24.95], [-0.09, 7.98, 24.76], [6.08, 4.69, 24.92], [-1.79, 8.01, 25.1], [1.81, 2.12, 25.27], [-0.0, 0.64, 25.62], [4.8, 6.42, 25.57], [0.91, 8.92, 25.84], [6.18, 3.33, 26.02], [1.27, 4.67, 25.98], [2.97, 5.82, 26.66], [-0.62, 3.87, 27.07], [4.09, 8.17, 26.75], [4.69, 3.23, 26.89], [3.2, 1.57, 26.94], [2.05, 7.81, 27.56], [0.44, 6.2, 27.63], [1.3, 0.65, 27.59], [5.66, 5.86, 27.59], [2.16, 3.42, 27.77], [3.78, 4.69, 28.47], [-0.95, 5.38, 28.29], [4.34, 0.54, 28.48], [0.54, 2.37, 28.83], [-2.76, 8.06, 28.66], [3.32, 7.78, 29.53], [6.87, 1.45, 28.07], [-0.72, 4.09, 29.59], [5.62, 1.42, 29.29], [-1.44, 6.5, 29.69], [4.92, 3.09, 29.62], [-1.19, 5.29, 44.22], [5.81, 4.79, 43.39], [5.41, 5.93, 42.48], [-1.54, 6.31, 41.6], [-1.15, 5.17, 40.71], [5.8, 4.79, 39.82], [5.4, 5.93, 38.93], [-1.54, 6.31, 38.04], [-1.15, 5.17, 37.14], [5.8, 4.79, 36.25], [5.4, 5.93, 35.35], [-1.55, 6.31, 34.47], [-1.13, 5.17, 33.58], [5.82, 4.8, 32.73], [5.43, 5.87, 31.74], [-1.38, 5.98, 30.98], [-1.13, 5.01, 45.28], [-1.46, 6.29, 44.4], [1.27, 6.05, 44.22], [0.09, 5.55, 43.39], [-0.31, 6.69, 42.48], [0.92, 7.07, 41.6], [1.32, 5.93, 40.71], [0.08, 5.55, 39.82], [-0.31, 6.69, 38.93], [0.92, 7.07, 38.04], [1.32, 5.93, 37.14], [0.08, 5.55, 36.25], [-0.31, 6.69, 35.35], [0.93, 7.07, 34.47], [1.35, 5.94, 33.55], [0.16, 5.57, 32.68], [-0.32, 6.7, 31.81], [0.73, 7.55, 31.09], [1.33, 5.77, 45.28], [1.0, 7.05, 44.4], [3.74, 6.81, 44.22], [2.55, 6.31, 43.39], [2.15, 7.45, 42.48], [3.38, 7.83, 41.6], [3.78, 6.69, 40.71], [2.55, 6.31, 39.82], [2.15, 7.45, 38.93], [3.38, 7.83, 38.04], [3.78, 6.69, 37.14], [2.55, 6.31, 36.25], [2.15, 7.45, 35.35], [3.38, 7.82, 34.47], [3.78, 6.69, 33.51], [2.56, 6.32, 32.58], [2.12, 7.52, 31.75], [3.22, 8.23, 30.9], [3.79, 6.53, 45.28], [3.46, 7.81, 44.4], [-1.98, 7.57, 44.22], [5.01, 7.07, 43.39], [4.61, 8.21, 42.48], [-2.34, 8.59, 41.6], [-1.94, 7.45, 40.71], [5.01, 7.07, 39.82], [4.61, 8.21, 38.93], [-2.34, 8.59, 38.04], [-1.94, 7.45, 37.14], [5.01, 7.07, 36.25], [4.61, 8.21, 35.35], [-2.34, 8.59, 34.47], [-1.98, 7.45, 33.56], [4.99, 7.07, 32.58], [4.58, 8.28, 31.74], [-2.49, 8.99, 30.89], [-1.93, 7.29, 45.28], [-2.25, 8.57, 44.4], [0.48, 8.33, 44.22], [-0.7, 7.83, 43.39], [-1.1, 8.97, 42.48], [3.3, 0.23, 41.6], [0.52, 8.21, 40.71], [-0.71, 7.83, 39.82], [-1.11, 8.97, 38.93], [3.3, 0.23, 38.04], [0.52, 8.21, 37.14], [-0.71, 7.83, 36.25], [-1.11, 8.97, 35.35], [3.3, 0.23, 34.47], [0.51, 8.21, 33.59], [-0.81, 7.82, 32.7], [-1.14, 8.97, 31.74], [0.29, 8.86, 31.11], [0.54, 8.05, 45.28], [3.38, 0.21, 44.4], [2.94, 9.09, 44.22], [1.76, 8.59, 43.39], [4.53, 0.61, 42.48], [5.76, 0.99, 41.6], [2.98, 8.97, 40.71], [1.75, 8.59, 39.82], [4.53, 0.61, 38.93], [5.76, 0.99, 38.04], [2.98, 8.97, 37.14], [1.75, 8.59, 36.25], [4.53, 0.61, 35.35], [5.76, 1.0, 34.47], [2.99, 8.97, 33.62], [1.77, 8.6, 32.77], [4.57, 0.55, 31.78], [5.9, 0.63, 31.0], [3.0, 8.81, 45.28], [5.84, 0.97, 44.4], [0.4, 0.73, 44.22], [7.39, 0.23, 43.39], [6.99, 1.37, 42.48], [0.04, 1.75, 41.6], [0.44, 0.61, 40.71], [7.39, 0.23, 39.82], [6.99, 1.37, 38.93], [0.04, 1.75, 38.04], [0.44, 0.61, 37.14], [7.39, 0.23, 36.25], [6.99, 1.37, 35.35], [0.04, 1.75, 34.47], [0.45, 0.61, 33.58], [7.39, 0.22, 32.76], [7.03, 1.31, 31.8], [0.14, 1.4, 30.96], [0.45, 0.45, 45.28], [0.13, 1.73, 44.4], [2.86, 1.49, 44.22], [1.68, 0.99, 43.39], [1.28, 2.13, 42.48], [2.51, 2.51, 41.6], [2.9, 1.37, 40.71], [1.67, 0.99, 39.82], [1.27, 2.13, 38.93], [2.51, 2.51, 38.04], [2.9, 1.37, 37.14], [1.67, 0.99, 36.25], [1.27, 2.13, 35.35], [2.51, 2.51, 34.47], [2.92, 1.37, 33.56], [1.74, 1.01, 32.66], [1.24, 2.12, 31.78], [2.32, 2.98, 31.09], [2.92, 1.21, 45.28], [2.59, 2.49, 44.4], [5.32, 2.25, 44.22], [4.14, 1.75, 43.39], [3.74, 2.89, 42.48], [4.97, 3.27, 41.6], [5.36, 2.13, 40.71], [4.13, 1.75, 39.82], [3.74, 2.89, 38.93], [4.97, 3.27, 38.04], [5.36, 2.13, 37.14], [4.13, 1.75, 36.25], [3.74, 2.89, 35.35], [4.97, 3.26, 34.47], [5.36, 2.13, 33.53], [4.13, 1.75, 32.61], [3.71, 2.95, 31.78], [4.83, 3.65, 30.97], [5.38, 1.97, 45.28], [5.05, 3.25, 44.4], [-0.39, 3.01, 44.22], [6.6, 2.51, 43.39], [6.2, 3.65, 42.48], [-0.75, 4.03, 41.6], [-0.35, 2.89, 40.71], [6.59, 2.51, 39.82], [6.2, 3.65, 38.93], [-0.75, 4.03, 38.04], [-0.35, 2.89, 37.14], [6.59, 2.51, 36.25], [6.2, 3.65, 35.35], [-0.75, 4.03, 34.47], [-0.39, 2.89, 33.57], [6.59, 2.51, 32.62], [6.18, 3.7, 31.75], [-0.88, 4.44, 30.94], [-0.34, 2.73, 45.28], [-0.67, 4.01, 44.4], [2.07, 3.77, 44.22], [0.88, 3.27, 43.39], [0.48, 4.41, 42.48], [1.71, 4.79, 41.6], [2.11, 3.65, 40.71], [0.88, 3.27, 39.82], [0.48, 4.41, 38.93], [1.71, 4.79, 38.04], [2.11, 3.65, 37.14], [0.88, 3.27, 36.25], [0.48, 4.41, 35.35], [1.71, 4.8, 34.47], [2.09, 3.65, 33.59], [0.78, 3.24, 32.7], [0.47, 4.41, 31.76], [1.88, 4.31, 31.09], [2.12, 3.49, 45.28], [1.8, 4.77, 44.4], [4.53, 4.53, 44.22], [3.34, 4.03, 43.39], [2.94, 5.17, 42.48], [4.17, 5.55, 41.6], [4.57, 4.41, 40.71], [3.34, 4.03, 39.82], [2.94, 5.17, 38.93], [4.17, 5.55, 38.04], [4.57, 4.41, 37.14], [3.34, 4.03, 36.25], [2.94, 5.17, 35.35], [4.17, 5.56, 34.46], [4.58, 4.41, 33.61], [3.35, 4.04, 32.77], [3.0, 5.12, 31.74], [4.34, 5.17, 30.88], [4.58, 4.25, 45.28], [4.26, 5.53, 44.4]], "largest_force_eV_per_A": 0.21}, "notes_on_the_results": {"warnings": ["Alone, the slab of C has states deep in its gap, as a face that isn't fully reconstructed does. Its bare levels, the dipole and the work may therefore be far from a real surface's, and so may the line-up where the crystals hardly bond.", "The joined cell has rearranged, moving an atom of O in Y₂GeO₅ by 1.3 Å, and another search could end elsewhere."]}, "run_times": ["structure search with the learned potential PET-MAD and D3 (344 atoms): 1,767 s on 16 vCPUs (AMD EPYC).", "r²SCAN+rVV10 potentials and edges of a bulk crystal in our DFT code, 2 runs (2 to 32 atoms): 7 to 24 s each on 16 vCPUs (AMD EPYC, Intel Xeon).", "HSE06 band edges of a bulk crystal in our DFT code (32 atoms): 8 s on 60 vCPUs (AMD EPYC).", "HSE06 band edges of a bulk crystal in our DFT code (2 atoms): 4 s on 16 vCPUs (AMD EPYC).", "r²SCAN+rVV10 relaxation of a slab in our DFT code, 4 runs (128 to 344 atoms): 96 to 1,619 s each on 16 vCPUs (AMD EPYC, Intel Xeon).", "r²SCAN+rVV10 single point of a slab in our DFT code, 3 runs (128 to 344 atoms): 69 to 396 s each on 16 vCPUs (AMD EPYC)."]}